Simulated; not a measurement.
{"material": "R-3m Bi(01-12) on Fm-3m Mg₂Sn(110)", "family": "metals on semiconductors and insulators", "design": {"substrate": "Mg2Sn", "film": "Bi", "fit": 1}, "method": "One abrupt interface between two stoichiometric slabs in vacuum, at 0 K, with the film strained to the substrate. Indices are on the axes of each space group's standard setting. Each crystal was relaxed beforehand in r²SCAN+rVV10 in VASP. The learned potential PET-MAD ranked its faces and endings, and with D3 chose the arrangement, and but for magnetic metals and some other magnets set the film's thinning and inner displacements and each slab's far face, which DFT holds as they are. r²SCAN+rVV10 in our DFT code (PAW, 480 eV, dipole correction) relaxed up to 6 Å on each side of the interface, and the same atoms of each slab alone, for up to three pairs of endings. The values are those of the pair with the highest work of separation less the cost of its two cuts, which is the potential's less what the bare slabs gain in DFT. Band edges are those of the unstrained bulk crystals in HSE06, plus any spin–orbit shift from r²SCAN in VASP, lined up by the atoms' potentials in each slab's middle, and followed to the interface along any field there.", "check_against_measurements": {"summary": "The barriers were compared with published measurements on 249 pairs, whatever face was measured and with a pair's two barriers related by its measured gap, and were 0.45 eV off for electrons and 0.53 for holes (root mean square), with the largest misses on wide gaps. Their differences between two substrates under one metal beat predicting none, though for electrons only narrowly without the gaps of over 5 eV, but those between two metals on one substrate didn't: they were 0.44 eV off against 0.38, though 70% of those measured at 0.2 eV or more had the right sign. The works were compared with those of 62 pairs, mostly from liquid drops on ceramics or glass and then raised by 28% (the median by which the solid metals' calculated surface energies exceed their liquids' measured surface tensions), and were 0.76 J/m² too high on average, most of all on nitrides, SiC and diamond, and their differences were worse than predicting none (1.04 against 0.54 J/m²). The dipole is unchecked. Where two metals' barriers were calculated to differ by 0.65 eV or more, the measured difference was typically a third of that, so a ranking of metals is the calculation's, and may not hold in real contacts. The 25 electron barriers that were calculated at 0.6 eV or less, with 1.5 eV or more for holes, were 0.5 eV too low on average. About a fifth of the library was added after this comparison: most of its magnets, ordered alloys and semimetals, every crystal of over 24 atoms, and those with Pr, Nd or a noble gas. Eleven electron barriers with those metals, seven of them Cr's, were then 0.77 eV off, or 0.43 without Cr on BN, which was 2.2 eV too low. Three more were stopped unfinished.", "properties": {"electron barrier": {"bar": "missed, with an error in a change of substrate of 0.63 eV, against a bar of 0.40 and 1.31 for predicting no change", "least_change_taken_as_resolved": "0.65 eV"}, "hole barrier": {"bar": "missed, with an error in a change of substrate of 0.80 eV, against a bar of 0.40 and 1.71 for predicting no change", "least_change_taken_as_resolved": "0.8 eV"}}, "failed": {"a barrier's change between two metals on one substrate": "an error of 0.44 eV, against a bar of 0.40 and 0.38 for predicting no change", "work of separation": "an error in a change of 1.04 J/m², against a bar of 0.45 and 0.54 for predicting no change"}}, "known_limit": "Against measurements of liquid metals on crystals with a gap, this method's works of separation did worse than predicting no change. They are those of ideal, clean faces, and can be many times the measured ones, above all on diamond, SiC and nitrides. Our DFT code often warns that a k-mesh, which is shifted off Γ, lacks the crystal's symmetry. For 107 bulk crystals with that warning, the HSE06 gaps were within 0.1 eV of VASP's. Its effect on the slabs is untested.", "warnings": ["So thin a slab of Bi(01-12) tends to pair its four planes into two bilayers, and then lacks the bulk's interior.", "Nothing tests how far the two crystals would react in time, or whether this interface could be grown. Other faces, endings or oxygen contents can give very different values."], "caution": "Some of these results are doubtful; see the notes after them.", "substrate": {"formula": "Mg2Sn", "space_group": "Fm-3m", "lattice_lengths_A": [6.737, 6.737, 6.737], "face": "(110)", "cells_in_the_ending": 1, "outer_planes_before_relaxing": "Mg₂Sn, Mg₂Sn at 2.4 Å", "on_the_relaxed_bare_face": "each element's outermost atom lies at a depth of 0.0 Å for Sn and 0.3 Å for Mg", "hse06_gap_eV": 0.04, "r2scan_rvv10_gap_without_spin_orbit_coupling_eV": 0.2, "spin_orbit_coupling_included": true, "bare_ionisation_energy_eV": 3.9, "bare_electron_affinity_eV": 3.86}, "film": {"formula": "Bi", "space_group": "R-3m", "lattice_lengths_A": [4.524, 4.524, 12.052], "face": "(01-12)", "cells_in_the_ending": 1, "outer_planes_before_relaxing": "Bi₂, Bi₂ at 3.4 Å", "note": "The lattice lengths are the unstrained crystal's, and the bare levels the strained film's.", "bare_work_function_eV": 3.99}, "fit": "3 cells of Bi(01-12) on 2 of Mg₂Sn(110), with [01-1-1] along [1-10], in 64.2 Å² and 84 atoms; the film is strained by −0.6% and −0.7% in the plane and +0.5% along its normal", "values": {"electron_barrier_eV": 0.02, "hole_barrier_eV": 0.02, "work_of_separation_J_per_m2": 0.79, "shortest_distance_across_A": 3.16, "interface_dipole_eV": 0.11}, "standard_errors": {"electron_barrier_eV": 0.08, "hole_barrier_eV": 0.08, "interface_dipole_eV": 0.08}, "definitions": {"electron_barrier_eV": "The substrate's conduction edge less the Fermi level.", "hole_barrier_eV": "The Fermi level less the substrate's valence edge.", "work_of_separation_J_per_m2": "The energy to part the interface into two relaxed slabs, with the film still strained.", "shortest_distance_across_A": "The shortest distance between an atom of the substrate and one of the film.", "interface_dipole_eV": "How far joining raises the film's levels against the substrate's, from where a common vacuum level puts them.", "standard_errors": "Rough allowances for tied endings, a field in a slab, charge in r²SCAN's bands or a semimetal's gap on the k-mesh. They aren't statistical, and leave out the method's own error."}, "search": ["the learned potential PET-MAD, with D3's dispersion, relaxed 32 placings, and has a work of separation of 0.71 J/m² for this one", "Mg₂Sn ends, before relaxing and in one cell of its face, in Mg₂Sn, Mg₂Sn at 2.4 Å", "Bi ends, before relaxing and in one cell of its face, in Bi₂, Bi₂ at 3.4 Å"], "other_endings": [], "bonding": "shortest distance across 3.16 Å (Bi–Mg, the film's atom first); contacts within 1.17 times their covalent radii and 0.7 Å of both atoms' shortest: Bi–Mg 12.5 per nm² at 3.16–3.25 Å", "structure": {"cell_A": [[4.764, 0.0, 0.0], [0.0, 13.475, 0.0], [0.0, 0.0, 48.0]], "symbols": "Mg Mg Sn Mg Mg Sn Mg Mg Sn Mg Mg Sn Mg Mg Sn Mg Mg Sn Mg Mg Sn Mg Mg Sn Mg Mg Sn Mg Mg Sn Mg Mg Sn Mg Mg Sn Mg Mg Sn Mg Mg Sn Mg Mg Sn Mg Mg Sn Mg Mg Sn Mg Mg Sn Mg Mg Sn Mg Mg Sn Bi Bi Bi Bi Bi Bi Bi Bi Bi Bi Bi Bi Bi Bi Bi Bi Bi Bi Bi Bi Bi Bi Bi Bi", "substrate_atoms": 60, "positions_from_the_learned_potential_A": [[0.0, 4.91, 7.28], [0.0, 1.83, 7.27], [2.38, 3.37, 6.99], [2.38, 1.73, 9.46], [2.38, 5.0, 9.46], [4.76, 0.0, 9.49], [0.0, 5.05, 11.88], [0.0, 1.68, 11.88], [2.38, 3.37, 11.88], [2.38, 1.68, 14.26], [2.38, 5.05, 14.26], [0.0, 0.0, 14.26], [0.0, 5.05, 16.65], [0.0, 1.68, 16.65], [2.38, 3.37, 16.65], [2.38, 1.68, 19.03], [2.38, 5.05, 19.03], [0.0, 0.0, 19.03], [0.0, 5.05, 21.41], [0.0, 1.68, 21.41], [2.38, 3.37, 21.41], [2.38, 1.68, 23.79], [2.38, 5.05, 23.79], [0.0, 0.0, 23.79], [4.76, 5.05, 26.16], [4.76, 1.69, 26.16], [2.38, 3.37, 26.16], [2.31, 1.71, 28.55], [2.31, 5.03, 28.54], [4.76, 0.01, 28.51], [0.0, 11.65, 7.28], [0.0, 8.56, 7.27], [2.38, 10.11, 6.99], [2.38, 8.47, 9.46], [2.38, 11.74, 9.46], [4.76, 6.74, 9.49], [0.0, 11.79, 11.88], [0.0, 8.42, 11.88], [2.38, 10.11, 11.88], [2.38, 8.42, 14.26], [2.38, 11.79, 14.26], [0.0, 6.74, 14.26], [0.0, 11.79, 16.65], [0.0, 8.42, 16.65], [2.38, 10.11, 16.65], [2.38, 8.42, 19.03], [2.38, 11.79, 19.03], [0.0, 6.74, 19.03], [0.0, 11.79, 21.41], [0.0, 8.42, 21.41], [2.38, 10.11, 21.41], [2.38, 8.42, 23.79], [2.38, 11.79, 23.79], [0.0, 6.74, 23.79], [0.01, 11.78, 26.16], [0.01, 8.43, 26.16], [2.38, 10.11, 26.16], [2.45, 8.45, 28.55], [2.45, 11.77, 28.55], [4.76, 6.74, 28.51], [3.85, 1.13, 41.01], [1.12, 3.37, 40.91], [1.38, 3.37, 37.85], [3.45, 1.12, 37.92], [3.78, 5.6, 34.59], [1.06, 3.38, 34.45], [1.35, 3.37, 31.12], [3.49, 1.1, 31.45], [3.85, 5.62, 41.01], [1.12, 7.86, 40.91], [1.38, 7.86, 37.85], [3.45, 5.61, 37.92], [3.74, 10.12, 34.51], [1.03, 7.9, 34.56], [1.26, 7.84, 31.43], [3.49, 5.64, 31.45], [3.85, 10.11, 41.01], [1.12, 12.35, 40.91], [1.38, 12.35, 37.85], [3.45, 10.1, 37.92], [3.77, 1.16, 34.59], [1.02, 12.34, 34.56], [1.26, 12.37, 31.43], [3.4, 10.11, 31.12]], "relaxed_positions_A": [[0.0, 4.91, 7.28], [0.0, 1.83, 7.27], [2.38, 3.37, 6.99], [2.38, 1.73, 9.46], [2.38, 5.0, 9.46], [4.76, 0.0, 9.49], [0.0, 5.05, 11.88], [0.0, 1.68, 11.88], [2.38, 3.37, 11.88], [2.38, 1.68, 14.26], [2.38, 5.05, 14.26], [0.0, 0.0, 14.26], [0.0, 5.05, 16.65], [0.0, 1.68, 16.65], [2.38, 3.37, 16.65], [2.38, 1.68, 19.03], [2.38, 5.05, 19.03], [0.0, 0.0, 19.03], [0.0, 5.05, 21.41], [0.0, 1.68, 21.41], [2.38, 3.37, 21.41], [2.38, 1.68, 23.79], [2.38, 5.05, 23.79], [0.0, 0.0, 23.79], [4.77, 5.05, 26.19], [4.77, 1.69, 26.19], [2.4, 3.37, 26.17], [2.33, 1.68, 28.55], [2.34, 5.06, 28.54], [4.76, 0.0, 28.56], [0.0, 11.65, 7.28], [0.0, 8.56, 7.27], [2.38, 10.11, 6.99], [2.38, 8.47, 9.46], [2.38, 11.74, 9.46], [4.76, 6.74, 9.49], [0.0, 11.79, 11.88], [0.0, 8.42, 11.88], [2.38, 10.11, 11.88], [2.38, 8.42, 14.26], [2.38, 11.79, 14.26], [0.0, 6.74, 14.26], [0.0, 11.79, 16.65], [0.0, 8.42, 16.65], [2.38, 10.11, 16.65], [2.38, 8.42, 19.03], [2.38, 11.79, 19.03], [0.0, 6.74, 19.03], [0.0, 11.79, 21.41], [0.0, 8.42, 21.41], [2.38, 10.11, 21.41], [2.38, 8.42, 23.79], [2.38, 11.79, 23.79], [0.0, 6.74, 23.79], [-0.01, 11.79, 26.19], [-0.01, 8.43, 26.19], [2.37, 10.11, 26.17], [2.43, 8.42, 28.54], [2.43, 11.79, 28.54], [4.76, 6.74, 28.56], [3.84, 1.13, 41.07], [1.1, 3.38, 40.97], [1.37, 3.37, 37.92], [3.44, 1.12, 37.98], [3.76, 5.59, 34.69], [1.04, 3.37, 34.56], [1.44, 3.37, 31.07], [3.47, 1.1, 31.54], [3.84, 5.62, 41.07], [1.1, 7.87, 40.97], [1.37, 7.86, 37.92], [3.44, 5.62, 37.98], [3.74, 10.11, 34.62], [1.02, 7.89, 34.65], [1.28, 7.83, 31.5], [3.47, 5.65, 31.54], [3.84, 10.11, 41.07], [1.1, 12.36, 40.97], [1.37, 12.35, 37.92], [3.44, 10.11, 37.98], [3.76, 1.15, 34.69], [1.02, 12.33, 34.65], [1.28, 12.39, 31.5], [3.32, 10.11, 31.06]], "largest_force_eV_per_A": 0.02}, "notes_on_the_results": {"warnings": ["r²SCAN all but closes Mg₂Sn's gap, so its edges are less sure.", "Bi has few states at its Fermi level, which its faces, strain or doping can therefore move, and it's calculated without spin–orbit coupling. On this k-mesh its slab shows a gap of 0.15 eV, within which that level is unsure, and the standard errors allow half of it."]}, "run_times": ["structure search with the learned potential PET-MAD and D3 (84 atoms): 94 s on 16 vCPUs (Intel Xeon).", "r²SCAN+rVV10 potentials and edges of a bulk crystal in our DFT code (3 atoms): 4 s on 16 vCPUs (AMD EPYC).", "HSE06 band edges of a bulk crystal in our DFT code (3 atoms): 6 s on 16 vCPUs (AMD EPYC).", "r²SCAN+rVV10 relaxation of a slab in our DFT code, 3 runs (24 to 84 atoms): 33 to 413 s each on 16 vCPUs (Intel Xeon).", "r²SCAN+rVV10 single point of a slab in our DFT code (84 atoms): 170 s on 60 vCPUs (Intel Xeon).", "r²SCAN+rVV10 single point of a slab in our DFT code, 2 runs (24 to 60 atoms): 66 to 159 s each on 16 vCPUs (Intel Xeon)."]}